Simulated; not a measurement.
{"title": "Li dissolved in NbO-type WN", "series": ["Guests in NbO-type WN, between the sites", "Guests in NbO-type WN, on the W site", "Li in conducting nitrides, between the sites", "Li in conducting nitrides, on a metal's site"], "method": "Plane-wave PAW DFT in our DFT code, in a neutral periodic cell of the ideal crystal, of fixed size, at 0 K, with no zero-point energy or spin–orbit coupling. The learned potential PET-OMat-S 1.0 proposed starting structures, and gives none of the values. r²SCAN relaxed them with quicker settings: a 2×2×2 k-mesh, a smearing of 0.2 eV, coarser grids, larger cores for a host's late metals, and plane waves that fade out around 390 eV. r²SCAN's energies are single points at those structures, on a 6×6×6 mesh (interpolated from a coarser one) with that cutoff at 510 eV and a search for lower electronic and magnetic states, and are extrapolated from a smearing of 0.1 eV to none. PBEsol, RPBE and optB86b-vdW gave single points on the coarse mesh, with spin only where r²SCAN has moments and with those structures stretched to each one's own lattice, and take r²SCAN's correction for the mesh.", "definitions": "A solution energy is that of putting one guest atom in the crystal, and is positive where that costs energy. The guest comes from body-centred cubic Li. A removed host atom goes to a reservoir at either of two limits. Each is where the host meets that pure element (body-centred cubic W; N₂ gas) or, if that comes first, where the other element's vacancies cost nothing. Each method has its own limits, which are named as in r²SCAN. These are outer bounds, which ignore antisites, the host's other compounds and any that the guest would form. A relaxation volume is by how much the defect would swell a free crystal, from the cell's pressure. The strain energy is roughly what that swelling would take off the solution energy, and hasn't been taken off. A route's highest saddle includes the making of any vacancy, and so is its activation energy in equilibrium, along its easiest direction. Routes and sites that aren't listed aren't compared, and may be lower.", "known_errors": "These solution energies haven't been checked against measurements. Interstitials' barriers in compounds haven't been checked against measurements. In tests, a final mesh 1.6 times as dense moved 9 solution energies by 0.03 eV on average (0.9% of their size, and 0.06 eV at most). Cells of twice the size moved 15 solution energies by 0.05 eV on average (1.4% of their size, and 0.19 eV at most). VASP in our DFT code's place moved 9 solution energies by 0.01 eV on average (0.3% of their size, and 0.03 eV at most).", "host": {"name": "NbO-type WN", "structure": "NbO type, which is rock salt with ordered vacancies on a quarter of both sites", "space_group": "Pm-3m (221)", "r²SCAN lattice constants, Å": [4.101, 4.101, 4.101], "r²SCAN bulk modulus, GPa": 371, "supercell": "96 sites, at least 11.6 Å from their images", "formation energy, eV per atom": {"r²SCAN": -0.48, "PBEsol": -0.55, "RPBE": -0.24, "optB86b-vdW": -0.54}, "r²SCAN mean Bader charges, e": {"W": 1.51, "N": -1.51}, "r²SCAN chemical potentials, in eV from the pure elements'": {"W-rich": {"W": 0.0, "N": -0.96}, "N-rich": {"W": -0.96, "N": 0.0}}}, "sites": {"on the W site": {"solution energy, eV": {"against pure W": {"r²SCAN": 1.56, "PBEsol": 1.81, "RPBE": 1.39, "optB86b-vdW": 1.6}, "W-rich": {"r²SCAN": 1.56, "PBEsol": 1.81, "RPBE": 1.39, "optB86b-vdW": 1.6}, "N-rich": {"r²SCAN": 0.6, "PBEsol": 0.72, "RPBE": 0.91, "optB86b-vdW": 0.52}}, "agreement": "r²SCAN, PBEsol, RPBE and optB86b-vdW put its value against pure W from 1.39 to 1.81 eV, a spread of 27% of r²SCAN's value.", "in r²SCAN": {"guest's nearest atoms' distances, Å": {"N": [2.08, 2.08, 2.09, 2.09]}, "guest's Bader charge, e": 0.86, "guest's Bader volume, Å³": 2.8, "guest's moment, μB": 0.0, "relaxation volume, Å³": -2.0, "those distances in the perfect crystal, Å": {"N": [2.05, 2.05, 2.05, 2.05]}, "guest's distance from the site, Å": 0.0, "largest move of a host atom, Å": 0.09, "strain energy of the fixed cell, eV": 0.0, "atoms around the guest (x y z from it, Å)": "N 2.08 0.00 0.00; N -2.08 0.00 0.00; N 0.00 0.00 2.09; N 0.00 0.00 -2.09; W 2.09 -1.98 0.00; W -2.09 -1.98 0.00; W -2.09 1.98 0.00; W 2.09 1.98 0.00; W 0.00 1.98 2.09; W 0.00 1.98 -2.10; W 0.00 -1.99 2.09; W 0.00 -1.98 -2.10"}}, "added, as an interstitial": {"solution energy, eV": {"r²SCAN": -1.85, "PBEsol": -1.87, "RPBE": -1.55, "optB86b-vdW": -1.87}, "agreement": "r²SCAN, PBEsol, RPBE and optB86b-vdW put it from -1.87 to -1.55 eV, a spread of 17% of r²SCAN's value.", "in r²SCAN": {"form": "The guest lies off the sites, 2.05 Å from the nearest.", "guest's nearest atoms' distances, Å": {"N": [2.04, 2.04, 2.04, 2.04, 2.04, 2.04]}, "guest's Bader charge, e": 0.87, "guest's Bader volume, Å³": 2.4, "guest's moment, μB": 0.0, "relaxation volume, Å³": 2.3, "atoms around the guest (x y z from it, Å)": "N 0.00 -2.04 0.00; N 0.00 0.00 -2.04; N 2.04 0.00 0.00; N -2.04 0.00 0.00; N 0.00 2.04 0.00; N 0.00 0.00 2.04; W 2.07 0.00 -2.07; W 0.00 2.07 2.07; W -2.07 0.00 -2.07; W 0.00 -2.07 2.07; W 0.00 -2.07 -2.07; W -2.07 0.00 2.07; W 2.07 -2.07 0.00; W 2.07 0.00 2.07; W -2.07 -2.07 0.00; W 2.07 2.07 0.00; W 0.00 2.08 -2.07; W -2.07 2.07 0.00", "strain energy of the fixed cell, eV": 0.01}}}, "compared": {"W-rich": {"lowest of these sites": {"r²SCAN": "interstitial", "PBEsol": "interstitial", "RPBE": "interstitial", "optB86b-vdW": "interstitial"}, "each route's highest saddle over the guest on its lowest site, eV": {"as an interstitial": {"r²SCAN": 7.1, "PBEsol": 7.18, "RPBE": 6.83, "optB86b-vdW": 7.05}}}, "N-rich": {"lowest of these sites": {"r²SCAN": "interstitial", "PBEsol": "interstitial", "RPBE": "interstitial", "optB86b-vdW": "interstitial"}, "each route's highest saddle over the guest on its lowest site, eV": {"as an interstitial": {"r²SCAN": 7.1, "PBEsol": 7.18, "RPBE": 6.83, "optB86b-vdW": 7.05}}}}, "run_times": ["r²SCAN relaxation of the perfect supercell, in our DFT code (96 atoms): 46 s on 16 vCPUs (AMD EPYC).", "r²SCAN single points at the full cutoff, on the fine mesh with a search for lower electronic states, and on the coarse mesh, in our DFT code, 4 runs (96 to 97 atoms): 579 to 1,747 s each on 16 vCPUs (AMD EPYC, AMD EPYC 9755, Intel Xeon).", "single points in PBEsol, RPBE, optB86b-vdW, in our DFT code, 3 runs (96 to 97 atoms): 85 to 1,225 s each on 8 vCPUs (AMD EPYC, Intel Xeon).", "relaxations of a reference crystal or molecule in each functional, in our DFT code, 8 runs (1 to 6 atoms): 4 to 14 s each on 8 vCPUs (AMD EPYC).", "a search for single sites' forms with the learned potential PET-OMat-S 1.0, which only proposes structures (96 atoms): 43 s on 4 vCPUs (Intel Xeon).", "r²SCAN relaxations of one site, in our DFT code (96 atoms): 39 s on 8 vCPUs (AMD EPYC).", "a search for forms and paths with the learned potential PET-OMat-S 1.0, which only proposes structures, 2 runs (97 atoms): 591 to 992 s each on 8 vCPUs (AMD EPYC).", "a stretch of the search for the lowest path, which is many r²SCAN relaxations and elastic bands, in our DFT code, 5 runs (97 atoms): 4 to 3,164 s each on 16 vCPUs (AMD EPYC, AMD EPYC 9755, Intel Xeon).", "a search for forms and paths with the learned potential PET-MAD-S 1.6, which only proposes structures (97 atoms): 1,929 s on 8 vCPUs (AMD EPYC)."]}